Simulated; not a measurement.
{"material": "P-1 Fe₃Al₂Si₃(001) on Fm-3m SnTe(110)", "family": "junctions of semiconductors and insulators", "design": {"substrate": "SnTe", "film": "Fe3Al2Si3", "fit": 1}, "method": "One abrupt interface between two stoichiometric slabs in vacuum, at 0 K, with the film strained to the substrate. Indices are on the axes of each space group's standard setting. Each crystal was relaxed beforehand in r²SCAN+rVV10 in VASP. The learned potential PET-MAD ranked its faces and endings, and with D3 chose the arrangement, and but for magnetic metals and some other magnets set the film's thinning and inner displacements and each slab's far face, which DFT holds as they are. r²SCAN+rVV10 in our DFT code (PAW, 480 eV, dipole correction) relaxed up to 6 Å on each side of the interface, and the same atoms of each slab alone, for up to three pairs of endings. The values are those of the pair with the highest work of separation less the cost of its two cuts, which is the potential's. Band edges are those of the unstrained bulk crystals in HSE06, plus any spin–orbit shift, lined up by the atoms' potentials in each slab's middle, and followed to the interface along any field there. The spin–orbit shifts of SnTe are HSE06's own, on that build. They're how far the whole zone's edges move, against the mean potential, when the coupling is turned on.", "check_against_measurements": {"summary": "The valence offsets were compared with published measurements on 103 pairs, whatever face was measured, and the conduction offsets on 40, many of them derived from measured gaps. They were 0.91 and 0.93 eV off (root mean square). Half of the valence offsets were within 0.38 eV, but 19 missed by over 1 eV, and the worst by 3.9 eV. Sorted afterwards, those with a face that is said to be made neutral by a partly filled plane, or with a warning of a field, did no better than predicting no change, and those with a gap of over 6 eV were about 1.2 eV off. The work and the dipole are unchecked. About a fifth of the library was added after this comparison: most of its magnets, ordered alloys and semimetals, every crystal of over 24 atoms, and those with Pr, Nd or a noble gas.", "properties": {"valence offset": {"bar": "missed, with a mean error in a change of 0.92 eV, against a bar of 0.35 and 1.76 for predicting no change", "least_change_taken_as_resolved": "0.95 eV"}, "conduction offset": {"bar": "missed, with a mean error in a change of 0.70 eV, against a bar of 0.35 and 1.42 for predicting no change", "least_change_taken_as_resolved": "0.95 eV"}}}, "known_limit": "Our DFT code often warns that a k-mesh, which is shifted off Γ, lacks the crystal's symmetry. For 107 bulk crystals with that warning, the HSE06 gaps were within 0.1 eV of VASP's. Its effect on the slabs is untested.", "warnings": ["Nothing tests how far the two crystals would react in time, or whether this interface could be grown. Other faces, endings or oxygen contents can give very different values."], "caution": "Some of these results are doubtful; see the notes after them.", "substrate": {"formula": "SnTe", "space_group": "Fm-3m", "lattice_lengths_A": [6.337, 6.337, 6.337], "face": "(110)", "cells_in_the_ending": 1, "outer_planes_before_relaxing": "SnTe, SnTe at 2.2 Å", "on_the_relaxed_bare_face": "each element's outermost atom lies at a depth of 0.0 Å for Te and 0.1 Å for Sn", "hse06_gap_eV": null, "r2scan_rvv10_gap_without_spin_orbit_coupling_eV": 0.06, "spin_orbit_coupling_included": true, "bare_ionisation_energy_eV": null, "bare_electron_affinity_eV": null}, "film": {"formula": "Fe3Al2Si3", "space_group": "P-1", "lattice_lengths_A": [4.556, 6.258, 7.379], "face": "(001)", "cells_in_the_ending": 1, "outer_planes_before_relaxing": "Al, Fe at 0.7 Å, Si at 1.1 Å, FeAl at 2.1 Å", "on_the_relaxed_bare_face": "each element's outermost atom lies at a depth of 0.0 Å for Al, 0.5 Å for Fe and 0.9 Å for Si", "note": "The lattice lengths are the unstrained crystal's, and the bare levels the strained film's.", "hse06_gap_eV": 0.98, "r2scan_rvv10_gap_without_spin_orbit_coupling_eV": 0.41, "spin_orbit_coupling_included": false, "bare_ionisation_energy_eV": 4.71, "bare_electron_affinity_eV": 3.73}, "fit": "3 cells of Fe₃Al₂Si₃(001) on 3 of SnTe(110), with [100] along [1-10], in 85.2 Å² and 252 atoms; the film is strained by +4.5% and −3.0% in the plane and −0.1% along its normal", "values": {"valence_offset_eV": null, "conduction_offset_eV": null, "work_of_separation_J_per_m2": 1.8, "shortest_distance_across_A": 2.59, "interface_dipole_eV": -0.08, "alignment": null}, "standard_errors": {"valence_offset_eV": null, "conduction_offset_eV": null, "interface_dipole_eV": 0.2}, "definitions": {"valence_offset_eV": "The film's valence edge less the substrate's.", "conduction_offset_eV": "The film's conduction edge less the substrate's.", "work_of_separation_J_per_m2": "The energy to part the interface into two relaxed slabs, with the film still strained.", "shortest_distance_across_A": "The shortest distance between an atom of the substrate and one of the film.", "interface_dipole_eV": "How far joining raises the film's levels against the substrate's, from where a common vacuum level puts them.", "standard_errors": "Rough allowances for tied endings, a field in a slab, charge in r²SCAN's bands or a semimetal's gap on the k-mesh. They aren't statistical, and leave out the method's own error."}, "search": ["the learned potential PET-MAD, with D3's dispersion, relaxed 32 placings, and has a work of separation of 1.94 J/m² for this one", "SnTe ends, before relaxing and in one cell of its face, in SnTe, SnTe at 2.2 Å", "Fe₃Al₂Si₃ ends, before relaxing and in one cell of its face, in Al, Fe at 0.7 Å, Si at 1.1 Å, FeAl at 2.1 Å"], "other_endings": [], "bonding": "shortest distance across 2.59 Å (Fe–Sn, the film's atom first); contacts within 1.17 times their covalent radii and 0.7 Å of both atoms' shortest: Fe–Sn 7.0 per nm² at 2.59–2.83 Å, Al–Te 3.5 per nm² at 2.63–2.80 Å, Fe–Te 3.5 per nm² at 2.64–2.69 Å, Si–Sn 3.5 per nm² at 2.72–2.90 Å, Al–Sn 4.7 per nm² at 2.82–3.04 Å, Si–Te 1.2 per nm² at 2.91 Å", "structure": {"cell_A": [[4.481, 0.0, 0.0], [0.0, 19.012, 0.0], [0.0, 0.0, 64.0]], "symbols": "Sn Te Sn Te Sn Te Sn Te Sn Te Sn Te Sn Te Sn Te Sn Te Sn Te Sn Te Sn Te Sn Te Sn Te Sn Te Sn Te Sn Te Sn Te Sn Te Sn Te Sn Te Sn Te Sn Te Sn Te Sn Te Sn Te Sn Te Sn Te Sn Te Sn Te Al Fe Si Fe Al Si Fe Si Si Fe Si Al Fe Si Fe Al Al Fe Si Fe Al Si Fe Si Si Fe Si Al Fe Si Fe Al Al Fe Si Fe Al Si Fe Si Si Fe Si Al Fe Si Fe Al Al Fe Si Fe Al Si Fe Si Si Fe Si Al Fe Si Fe Al Al Fe Si Fe Al Si Fe Si Si Fe Si Al Fe Si Fe Al Al Fe Si Fe Al Si Fe Si Si Fe Si Al Fe Si Fe Al Al Fe Si Fe Al Si Fe Si Si Fe Si Al Fe Si Fe Al Al Fe Si Fe Al Si Fe Si Si Fe Si Al Fe Si Fe Al Al Fe Si Fe Al Si Fe Si Si Fe Si Al Fe Si Fe Al Al Fe Si Fe Al Si Fe Si Si Fe Si Al Fe Si Fe Al Al Fe Si Fe Al Si Fe Si Si Fe Si Al Fe Si Fe Al Al Fe Si Fe Al Si Fe Si Si Fe Si Al Fe Si Fe Al", "substrate_atoms": 60, "positions_from_the_learned_potential_A": [[2.24, 3.33, 7.63], [2.24, 6.26, 7.53], [0.0, 19.01, 9.57], [4.48, 3.12, 9.64], [2.24, 3.17, 12.02], [2.24, 0.0, 12.02], [0.0, 6.34, 14.26], [0.0, 3.17, 14.26], [2.24, 3.17, 16.5], [2.24, 0.0, 16.5], [0.0, 0.0, 18.74], [0.0, 3.17, 18.74], [2.24, 3.17, 20.98], [2.24, 6.34, 20.98], [4.47, 18.98, 23.42], [4.23, 3.19, 23.22], [1.99, 2.94, 25.32], [2.25, 0.0, 25.61], [2.99, 0.03, 28.87], [3.68, 3.7, 27.6], [2.24, 9.67, 7.63], [2.24, 12.6, 7.53], [0.0, 6.33, 9.57], [4.48, 9.46, 9.64], [2.24, 9.51, 12.02], [2.24, 6.34, 12.02], [0.0, 12.67, 14.26], [0.0, 9.51, 14.26], [2.24, 9.51, 16.5], [2.24, 6.34, 16.5], [0.0, 6.34, 18.74], [0.0, 9.51, 18.74], [2.24, 9.51, 20.98], [2.24, 12.67, 20.98], [4.41, 6.38, 23.44], [0.05, 9.54, 23.17], [2.33, 9.34, 25.42], [2.15, 6.41, 25.54], [0.24, 6.27, 28.99], [0.12, 9.96, 27.48], [2.24, 16.01, 7.63], [2.24, 18.94, 7.53], [0.0, 12.67, 9.57], [4.48, 15.79, 9.64], [2.24, 15.84, 12.02], [2.24, 12.67, 12.02], [0.0, 19.01, 14.26], [0.0, 15.84, 14.26], [2.24, 15.84, 16.5], [2.24, 12.67, 16.5], [0.0, 12.67, 18.74], [0.0, 15.84, 18.74], [2.24, 15.84, 20.98], [2.24, 19.01, 20.98], [0.08, 12.66, 23.37], [0.17, 15.86, 23.18], [2.54, 15.6, 25.39], [2.32, 12.68, 25.48], [1.61, 12.59, 28.92], [0.45, 16.1, 27.46], [1.72, 13.98, 56.47], [3.96, 14.09, 55.97], [0.41, 12.03, 55.64], [2.72, 11.99, 54.9], [0.47, 15.93, 54.82], [2.74, 14.23, 54.11], [0.44, 13.27, 53.61], [1.47, 11.01, 53.36], [3.72, 11.49, 52.86], [1.77, 15.61, 52.52], [3.99, 14.69, 52.05], [1.61, 13.03, 51.57], [4.01, 16.87, 51.28], [1.81, 16.68, 50.47], [2.87, 14.68, 50.09], [3.61, 12.4, 49.99], [0.62, 14.44, 49.43], [1.36, 12.16, 49.32], [3.91, 16.49, 48.94], [1.7, 16.32, 48.13], [2.62, 13.81, 47.84], [0.25, 12.18, 47.34], [2.45, 11.26, 46.89], [0.48, 15.34, 46.55], [2.74, 15.84, 46.08], [3.76, 13.58, 45.74], [1.48, 12.67, 45.29], [3.59, 11.03, 44.78], [1.52, 14.87, 44.5], [3.79, 14.69, 43.68], [0.36, 12.69, 43.3], [2.6, 16.75, 43.2], [2.6, 12.45, 42.64], [0.35, 16.51, 42.53], [1.41, 14.51, 42.15], [3.68, 14.33, 41.34], [0.12, 11.83, 41.05], [3.72, 16.53, 40.55], [1.44, 15.61, 40.1], [2.46, 13.35, 39.76], [0.24, 13.85, 39.29], [1.26, 11.59, 38.95], [3.46, 10.68, 38.5], [2.58, 15.38, 38.0], [3.5, 12.88, 37.71], [1.29, 12.7, 36.9], [2.34, 10.7, 36.52], [0.1, 14.76, 36.41], [1.59, 16.8, 35.85], [2.33, 14.52, 35.74], [3.39, 12.52, 35.36], [1.18, 12.33, 34.55], [3.58, 16.16, 34.27], [1.19, 14.52, 33.78], [3.4, 13.6, 33.3], [4.45, 11.34, 32.99], [2.22, 11.85, 32.5], [0.26, 15.92, 32.17], [2.4, 15.0, 31.72], [0.15, 13.34, 31.21], [0.98, 10.86, 30.96], [3.3, 10.8, 30.2], [1.17, 14.97, 29.78], [3.37, 15.06, 29.32], [0.23, 7.64, 56.47], [2.47, 7.75, 55.97], [3.39, 5.7, 55.64], [1.22, 5.66, 54.9], [3.46, 9.59, 54.82], [1.24, 7.89, 54.11], [3.43, 6.93, 53.61], [4.45, 4.67, 53.36], [2.23, 5.15, 52.86], [0.28, 9.27, 52.52], [2.5, 8.35, 52.05], [0.12, 6.69, 51.57], [2.52, 10.53, 51.28], [0.32, 10.35, 50.47], [1.37, 8.34, 50.09], [2.12, 6.07, 49.99], [3.6, 8.1, 49.43], [4.35, 5.83, 49.32], [2.42, 10.16, 48.94], [0.21, 9.98, 48.13], [1.13, 7.48, 47.84], [3.23, 5.84, 47.34], [0.95, 4.93, 46.89], [3.47, 9.0, 46.55], [1.24, 9.5, 46.08], [2.27, 7.25, 45.74], [4.47, 6.33, 45.29], [2.09, 4.7, 44.78], [0.03, 8.53, 44.5], [2.29, 8.36, 43.68], [3.35, 6.35, 43.3], [1.11, 10.41, 43.2], [1.1, 6.11, 42.64], [3.34, 10.17, 42.53], [4.4, 8.17, 42.15], [2.19, 7.99, 41.34], [3.11, 5.49, 41.05], [2.22, 10.19, 40.55], [4.43, 9.27, 40.1], [0.97, 7.01, 39.76], [3.22, 7.51, 39.29], [4.25, 5.26, 38.95], [1.97, 4.34, 38.5], [1.09, 9.04, 38.0], [2.0, 6.54, 37.71], [4.27, 6.37, 36.9], [0.85, 4.36, 36.52], [3.09, 8.43, 36.41], [0.09, 10.46, 35.85], [0.84, 8.18, 35.74], [1.89, 6.18, 35.36], [4.18, 6.0, 34.57], [2.1, 9.83, 34.27], [4.2, 8.18, 33.78], [1.93, 7.27, 33.31], [2.98, 5.02, 33.0], [0.75, 5.53, 32.52], [3.27, 9.57, 32.19], [0.96, 8.65, 31.72], [3.18, 7.03, 31.21], [4.02, 4.55, 31.0], [1.87, 4.48, 30.22], [4.24, 8.71, 29.75], [2.0, 8.78, 29.27], [3.22, 1.3, 56.47], [0.97, 1.42, 55.97], [1.9, 18.37, 55.64], [4.21, 18.33, 54.9], [1.97, 3.26, 54.82], [4.23, 1.55, 54.11], [1.94, 0.6, 53.61], [2.96, 17.35, 53.36], [0.73, 17.82, 52.86], [3.27, 2.93, 52.52], [1.0, 2.01, 52.05], [3.11, 0.35, 51.57], [1.02, 4.19, 51.28], [3.3, 4.01, 50.47], [4.36, 2.0, 50.09], [0.62, 18.74, 49.99], [2.11, 1.76, 49.43], [2.85, 18.5, 49.32], [0.92, 3.82, 48.94], [3.2, 3.64, 48.13], [4.11, 1.14, 47.84], [1.74, 18.52, 47.34], [3.94, 17.6, 46.89], [1.98, 2.67, 46.55], [4.23, 3.16, 46.08], [0.78, 0.91, 45.74], [2.98, 19.01, 45.29], [0.6, 17.37, 44.78], [3.01, 2.19, 44.5], [0.8, 2.02, 43.68], [1.86, 0.01, 43.3], [4.1, 4.08, 43.2], [4.09, 18.79, 42.64], [1.84, 3.84, 42.53], [2.9, 1.83, 42.15], [0.69, 1.65, 41.34], [1.61, 18.16, 41.05], [0.73, 3.85, 40.55], [2.93, 2.94, 40.1], [3.96, 0.68, 39.76], [1.73, 1.17, 39.29], [2.75, 17.93, 38.95], [0.47, 17.02, 38.5], [4.07, 2.71, 38.0], [0.51, 0.2, 37.71], [2.78, 0.03, 36.9], [3.84, 17.04, 36.52], [1.6, 2.09, 36.41], [3.08, 4.12, 35.85], [3.82, 1.85, 35.74], [0.4, 18.85, 35.36], [2.68, 18.66, 34.54], [0.61, 3.49, 34.27], [2.72, 1.84, 33.79], [0.44, 0.91, 33.3], [1.46, 17.69, 32.95], [3.72, 18.16, 32.48], [1.81, 3.24, 32.2], [4.0, 2.33, 31.73], [1.77, 0.73, 31.27], [2.47, 17.24, 30.85], [0.3, 17.11, 30.16], [2.86, 2.43, 29.77], [0.65, 2.36, 29.32]], "relaxed_positions_A": [[2.24, 3.33, 7.63], [2.24, 6.26, 7.53], [0.0, 19.01, 9.57], [4.48, 3.12, 9.64], [2.24, 3.17, 12.02], [2.24, 0.0, 12.02], [0.0, 6.34, 14.26], [0.0, 3.17, 14.26], [2.24, 3.17, 16.5], [2.24, 0.0, 16.5], [0.0, 0.0, 18.74], [0.0, 3.17, 18.74], [2.24, 3.17, 20.98], [2.24, 6.34, 20.98], [4.49, 19.0, 23.39], [4.29, 3.22, 23.17], [2.06, 3.0, 25.25], [2.27, 0.05, 25.55], [3.04, -0.01, 28.87], [3.59, 3.78, 27.68], [2.24, 9.67, 7.63], [2.24, 12.6, 7.53], [0.0, 6.33, 9.57], [4.48, 9.46, 9.64], [2.24, 9.51, 12.02], [2.24, 6.34, 12.02], [0.0, 12.67, 14.26], [0.0, 9.51, 14.26], [2.24, 9.51, 16.5], [2.24, 6.34, 16.5], [0.0, 6.34, 18.74], [0.0, 9.51, 18.74], [2.24, 9.51, 20.98], [2.24, 12.67, 20.98], [4.41, 6.39, 23.42], [0.06, 9.56, 23.19], [2.29, 9.42, 25.36], [2.15, 6.46, 25.51], [0.3, 6.28, 28.94], [0.17, 10.06, 27.57], [2.24, 16.01, 7.63], [2.24, 18.94, 7.53], [0.0, 12.67, 9.57], [4.48, 15.79, 9.64], [2.24, 15.84, 12.02], [2.24, 12.67, 12.02], [0.0, 19.01, 14.26], [0.0, 15.84, 14.26], [2.24, 15.84, 16.5], [2.24, 12.67, 16.5], [0.0, 12.67, 18.74], [0.0, 15.84, 18.74], [2.24, 15.84, 20.98], [2.24, 19.01, 20.98], [0.1, 12.68, 23.38], [0.17, 15.89, 23.18], [2.49, 15.69, 25.31], [2.33, 12.73, 25.5], [1.62, 12.56, 28.87], [0.46, 16.14, 27.48], [1.73, 13.92, 56.51], [3.96, 14.03, 56.01], [0.41, 11.98, 55.69], [2.72, 11.94, 54.94], [0.48, 15.88, 54.87], [2.74, 14.17, 54.15], [0.45, 13.22, 53.65], [1.47, 10.96, 53.41], [3.72, 11.43, 52.9], [1.78, 15.55, 52.56], [3.99, 14.63, 52.1], [1.61, 12.97, 51.61], [4.01, 16.81, 51.32], [1.81, 16.63, 50.51], [2.87, 14.62, 50.13], [3.61, 12.35, 50.03], [0.62, 14.38, 49.47], [1.36, 12.11, 49.36], [3.91, 16.44, 48.98], [1.7, 16.26, 48.17], [2.62, 13.76, 47.88], [0.25, 12.12, 47.38], [2.45, 11.21, 46.93], [0.48, 15.29, 46.59], [2.74, 15.78, 46.12], [3.76, 13.53, 45.78], [1.48, 12.61, 45.33], [3.59, 10.98, 44.82], [1.52, 14.81, 44.54], [3.79, 14.64, 43.73], [0.37, 12.63, 43.35], [2.6, 16.7, 43.24], [2.6, 12.39, 42.68], [0.35, 16.45, 42.57], [1.41, 14.45, 42.19], [3.68, 14.27, 41.38], [0.12, 11.77, 41.1], [3.72, 16.47, 40.59], [1.44, 15.55, 40.14], [2.46, 13.3, 39.8], [0.24, 13.79, 39.33], [1.26, 11.54, 38.99], [3.46, 10.63, 38.54], [2.58, 15.33, 38.04], [3.5, 12.82, 37.75], [1.29, 12.65, 36.94], [2.34, 10.64, 36.56], [0.1, 14.71, 36.45], [1.59, 16.74, 35.9], [2.33, 14.46, 35.78], [3.39, 12.46, 35.4], [1.18, 12.28, 34.59], [3.58, 16.11, 34.31], [1.2, 14.46, 33.81], [3.4, 13.56, 33.33], [4.43, 11.33, 33.02], [2.21, 11.79, 32.54], [0.25, 15.9, 32.22], [2.4, 14.98, 31.75], [0.13, 13.3, 31.2], [0.95, 10.83, 31.0], [3.26, 10.78, 30.25], [1.13, 14.97, 29.8], [3.33, 15.1, 29.3], [0.23, 7.58, 56.51], [2.47, 7.7, 56.01], [3.4, 5.64, 55.69], [1.22, 5.6, 54.94], [3.46, 9.54, 54.87], [1.24, 7.84, 54.15], [3.43, 6.88, 53.65], [4.45, 4.62, 53.41], [2.23, 5.09, 52.9], [0.28, 9.21, 52.56], [2.5, 8.29, 52.1], [0.12, 6.63, 51.61], [2.52, 10.48, 51.32], [0.32, 10.29, 50.51], [1.37, 8.28, 50.13], [2.12, 6.01, 50.03], [3.61, 8.05, 49.47], [4.35, 5.77, 49.36], [2.42, 10.1, 48.98], [0.21, 9.93, 48.17], [1.13, 7.42, 47.88], [3.23, 5.79, 47.38], [0.95, 4.87, 46.93], [3.47, 8.95, 46.59], [1.25, 9.44, 46.12], [2.27, 7.19, 45.78], [4.47, 6.28, 45.33], [2.1, 4.64, 44.82], [0.03, 8.47, 44.54], [2.3, 8.3, 43.73], [3.35, 6.3, 43.35], [1.11, 10.36, 43.24], [1.1, 6.06, 42.68], [3.34, 10.12, 42.57], [4.4, 8.11, 42.19], [2.19, 7.94, 41.38], [3.11, 5.43, 41.1], [2.23, 10.13, 40.59], [4.43, 9.22, 40.14], [0.97, 6.96, 39.8], [3.22, 7.46, 39.33], [4.25, 5.2, 38.99], [1.97, 4.29, 38.54], [1.09, 8.99, 38.04], [2.01, 6.48, 37.75], [4.27, 6.31, 36.94], [0.85, 4.31, 36.56], [3.09, 8.37, 36.45], [0.09, 10.4, 35.9], [0.84, 8.13, 35.78], [1.9, 6.12, 35.4], [4.18, 5.95, 34.6], [2.1, 9.77, 34.31], [4.21, 8.12, 33.81], [1.93, 7.23, 33.34], [2.97, 5.01, 33.01], [0.74, 5.47, 32.56], [3.26, 9.55, 32.24], [0.96, 8.64, 31.75], [3.18, 6.98, 31.2], [3.99, 4.52, 31.02], [1.83, 4.45, 30.25], [4.2, 8.71, 29.8], [1.97, 8.79, 29.29], [3.22, 1.25, 56.51], [0.98, 1.36, 56.01], [1.9, 18.32, 55.69], [4.21, 18.28, 54.94], [1.97, 3.2, 54.87], [4.23, 1.5, 54.15], [1.94, 0.54, 53.65], [2.96, 17.29, 53.41], [0.73, 17.77, 52.9], [3.27, 2.88, 52.56], [1.0, 1.96, 52.1], [3.11, 0.3, 51.61], [1.02, 4.14, 51.32], [3.3, 3.95, 50.51], [4.36, 1.95, 50.13], [0.63, 18.69, 50.03], [2.11, 1.71, 49.47], [2.85, 18.44, 49.36], [0.93, 3.76, 48.98], [3.2, 3.59, 48.17], [4.12, 1.08, 47.88], [1.74, 18.46, 47.38], [3.94, 17.54, 46.93], [1.98, 2.61, 46.59], [4.23, 3.11, 46.12], [0.78, 0.85, 45.78], [2.98, 18.95, 45.33], [0.6, 17.31, 44.82], [3.01, 2.14, 44.54], [0.8, 1.96, 43.73], [1.86, -0.04, 43.35], [4.1, 4.02, 43.24], [4.09, 18.73, 42.68], [1.85, 3.78, 42.57], [2.9, 1.78, 42.19], [0.7, 1.6, 41.38], [1.61, 18.11, 41.1], [0.73, 3.8, 40.59], [2.93, 2.88, 40.14], [3.96, 0.62, 39.8], [1.73, 1.12, 39.33], [2.76, 17.88, 38.99], [0.47, 16.96, 38.54], [4.07, 2.65, 38.04], [0.51, 0.15, 37.75], [2.78, -0.03, 36.94], [3.84, 16.98, 36.56], [1.6, 2.03, 36.45], [3.08, 4.07, 35.9], [3.82, 1.79, 35.78], [0.4, 18.8, 35.4], [2.68, 18.61, 34.58], [0.61, 3.44, 34.32], [2.72, 1.79, 33.81], [0.44, 0.87, 33.34], [1.45, 17.67, 32.98], [3.71, 18.11, 32.53], [1.79, 3.22, 32.25], [3.99, 2.33, 31.77], [1.75, 0.71, 31.28], [2.47, 17.19, 30.91], [0.27, 17.09, 30.22], [2.82, 2.4, 29.82], [0.6, 2.36, 29.32]], "largest_force_eV_per_A": 0.036}, "notes_on_the_results": {"warnings": ["Over the whole zone, and with spin–orbit coupling, HSE06 leaves SnTe next to no gap, so it has no band edges to line up.", "Alone, the slab of Fe₃Al₂Si₃ has states deep in its gap, as a face that isn't fully reconstructed does. Its bare levels, the dipole and the work may therefore be far from a real surface's, and so may the line-up where the crystals hardly bond.", "The joined cell has rearranged, moving an atom of Sn in SnTe by 2.0 Å, and another search could end elsewhere."], "why_null": "Values of hse06_gap_eV, bare_ionisation_energy_eV, bare_electron_affinity_eV, valence_offset_eV, conduction_offset_eV and alignment that aren't known to be sound are left out."}, "run_times": ["structure search with the learned potential PET-MAD and D3 (252 atoms): 565 s on 16 vCPUs (AMD EPYC).", "r²SCAN+rVV10 potentials and edges of a bulk crystal in our DFT code, 2 runs (2 to 16 atoms): 4 to 7 s each on 16 vCPUs (AMD EPYC).", "HSE06 band edges of a bulk crystal in our DFT code, 2 runs (2 to 16 atoms): 4 to 9 s each on 16 vCPUs (AMD EPYC).", "r²SCAN+rVV10 relaxation of a slab in our DFT code, 3 runs (60 to 252 atoms): 135 to 1,527 s each on 16 vCPUs (AMD EPYC, Intel Xeon).", "r²SCAN+rVV10 single point of a slab in our DFT code (252 atoms): 583 s on 60 vCPUs (AMD EPYC).", "r²SCAN+rVV10 single point of a slab in our DFT code, 2 runs (60 to 192 atoms): 217 to 289 s each on 16 vCPUs (Intel Xeon).", "HSE06 band edges of SnTe, at listed points and over the zone, in our DFT code (2 atoms): 7 s on 16 vCPUs (AMD EPYC).", "HSE06 band edges of SnTe over the zone, without and with spin–orbit coupling, each started from r²SCAN, in our DFT code (2 atoms): 16 s on 16 vCPUs (Intel Xeon).", "HSE06 band edges of Fe₃Al₂Si₃, at listed points and over the zone, in our DFT code (16 atoms): 29 s on 16 vCPUs (Intel Xeon)."]}